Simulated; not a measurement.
{"formula": "MgIrSi2", "space_group": "Cmcm", "property": "orbital make-up of the electronic states", "method": {"name": "r²SCAN, with Löwdin's projections of the states", "program": "our DFT code", "known_error": "In our tests on 61 crystals, our DFT code and VASP agreed within 0.05 eV on a centre and 1 point on a share nine times in ten, but another choice of orbitals often changes a share by 10 to 60% of itself, and typically moves a centre by 0.1 eV, or by 0.3 for an early metal's d and 0.7 for a metal's p."}, "notes": ["Our DFT code projects the states on free atoms' orbitals, made orthogonal by Löwdin's method, and our own script averages over energy, so counts and shares are approximate.", "A shell's centre is the mean energy of the middle 80% of its filled states, over all its element's atoms, and its marks are the means around their 10% and 90% points. Its count includes its share of the bonds, so a formally empty shell has one too.", "Energies are from the Fermi level, and states are counted down to −12 eV, or −17 for Si 3p. A shell may have gaps between its marks, so its centre is a mean and needn't be a level. Weight in a distant band can pull a mark far out, and the centre too.", "Densities of states are of both spins, and are converged to about 5%, except beside narrow peaks and in dips. Those at the Fermi level are averaged over about 0.1 eV, so beside a steep edge they take in its tail.", "The rest of the states lies in shells that aren't named, such as most elements' outer s, or in no orbital, as between the atoms. Most metals' empty p shells aren't projected on, so their neighbours' counts and shares take in part of that weight.", "These states are calculated without spin–orbit coupling, which would split Ir 5d."], "values": {"filled_shells": {"Ir 5d": {"electrons_per_atom": 8.2, "centre_eV": -3.92, "lower_mark_eV": -6.5, "upper_mark_eV": -1.9}, "Si 3p": {"electrons_per_atom": 3.0, "centre_eV": -4.39, "lower_mark_eV": -8.7, "upper_mark_eV": -1.0}}, "states_at_the_fermi_level_per_eV_per_atom": 0.26, "mean_states_per_eV_per_atom_in_ranges_from_the_fermi_level": {"−1.5 to 0 eV": 0.31, "−0.3 to 0 eV": 0.23, "0 to 0.3 eV": 0.26, "0 to 1.5 eV": 0.16}, "shares_at_the_fermi_level_percent": {"Si 3p": 51, "Ir 5d": 24, "the rest": 25}, "states_at_the_fermi_level_per_eV_per_atom_of_its_element": {"Ir 5d": 0.25, "Si 3p": 0.26}}, "structure": {"cell": {"a": 3.788, "b": 9.012, "c": 7.154}, "sites": [["Mg", "4c", 0, 0.0716, 0.25], ["Ir", "4c", 0, 0.7872, 0.25], ["Si", "8f", 0, 0.3584, 0.0426]], "relaxed_in": "r²SCAN", "starting_structure": "a guess, made by putting other elements into a known structure and scaling its cell"}, "ground_state": {"method": "r²SCAN", "program": "our DFT code", "energy_above_hull_meV_per_atom": 11, "magnetic_order": "none"}, "notes_on_the_results": {"notes": ["Within 1.5 eV of the Fermi level the density of states, per eV and atom and averaged over about 0.1 eV, is highest (0.40) at −0.90 eV. Within 1.5 eV of the Fermi level it is lowest (0.092) at +1.20 eV."]}, "run_times": {"this_property": ["Our DFT code, r²SCAN single point with density of states (8 atoms, 500 k-points, 3,249-point k-mesh for the density of states): 20 s on 16 vCPUs (AMD EPYC)."]}}